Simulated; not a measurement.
{"title": "Solution and diffusion of B in amorphous Ru₅₀Ta₅₀", "host": "amorphous Ru₅₀Ta₅₀", "guest": "B", "method": "Plane-wave PAW DFT in VASP 6.6.1, as means over periodic cells of 100 to 120 atoms that learned potentials quenched. The learned potential PET-MAD-S 1.6 mapped the guest's sites and hops. r²SCAN chose among them, and relaxed the lowest site and the highest saddle. PBEsol and RPBE are single points on those structures, scaled to their own volumes of the host, and may themselves prefer others. The searches, relaxations and vibrations used 400 eV, the k-point (¼, ¼, ¼), Gaussian smearing of 0.15 eV and, for most elements, cheaper PAW files. The final single points used 500 eV, a shifted 2×2×2 mesh and smearing of 0.1 eV, extrapolated to none, with the files B_GW, Ru_pv, Ta_pv. Atoms were moved without spin. r²SCAN's final run was repeated from starting moments for the glass alone, and for another structure if that or a rough test of its own gained over 0.01 eV. The lower counts, and the other methods have no spin. r²SCAN favours moments, so a few μB in a cell needn't mean that the real glass is magnetic. The potential's own forces on the glass alone were subtracted from it, and we added weak springs against the glass's rearrangements, which it puts too low. Sites and tops were ranked by DFT's single points, less the potential's estimate of their further relaxation, and it also chose the steps of DFT's relaxations. The highest saddle was converged on DFT's forces, has a negative curvature along its mode, and was relaxed to both sides. The energies of the other sites and tops are r²SCAN's single points at structures that the potential relaxed, and so are too high, and can lie over the converged saddle. The chain's neighbours and jumps are all the potential's, and its sample of places is spread evenly over the potential's ranking.", "lab_check": "Its check against one experiment passed, which shows little. For B in a Ti–Ni glass, r²SCAN's activation energy of diffusion was 19% too low, and the effective barrier from D at 644 K was 3% too high, for marks of 25% that were set beforehand. That measurement was known to us, and the glass's own atoms probably move with the B. No other host or quantity was checked.", "known_errors": "Six cells with H, O or F were repeated in r²SCAN in four ways: on a 3×3×3 mesh, at 600 eV with more exact PAW files, relaxed on the final settings, and in a second program (our DFT code). The activation energy of diffusion moved by at most 0.08 eV or 6%, and the solution energy by at most 0.03 eV or 14% for H, and 0.11 eV or 3% for O and F. The search can err by more. A harder map, from another seed, changed neither energy in three cells with H. In six with O or F it left the solution energy alone, and changed the activation energy by −7 to +3%, or once by −13% through a fall of the glass's own. In three with Cl it moved the solution energy by −0.9 to +0.2 eV (up to 70%), and the activation energy by −8 to +39%. Relaxing four more sites in DFT gave a lower total energy in 2 of 12 cells with O or F, by 8 and 24% of the activation energy, perhaps through falls of the glass's own. No other guest had these tests. They came before a further search, with the guest in each host atom's place, which a cell names if it had it. Between the cells of one glass, the activation energy of diffusion has a standard deviation of about 15%. The solution energy's is 0.06 eV for H in alloys and 0.2 eV in nitrides and carbides (of a typical 0.4 eV), 0.2 to 0.3 eV for N, O and F (about 10%), 0.3 to 0.4 eV for B, C and Cl (35 to 50%), and 0.2, 0.45 and 0.7 eV for He, S and Ar (about 20%). Br's is 0.7 eV, as large as its typical value. A smaller difference between two hosts may be chance.", "the_host": {"cells": "3 periodic cells with no surface, chosen from four or five for a low energy and no strong Bragg peak, though so small a cell can be partly ordered or demixed. Learned potentials quenched them from the melt (NEP89, under 1 GPa, at about 9 K/ps; PET-MAD-S 1.6 at about 60 and 70 K/ps). The learned PET-MAD-S 1.6 annealed each briefly and kept whichever of 550 or more local disturbances, swaps of unlike atoms among them, lowered it, and r²SCAN relaxed it to about zero stress, in our DFT code, which also gave its density and modulus. Such a glass can still settle further, and a deposited film can be more porous, less pure or crystalline.", "atoms_in_a_cell": {"Ru": 50, "Ta": 50}, "density_g_cm3": 14.5, "rough_bulk_modulus_GPa": 250.0}, "definitions": "The guest is one added, neutral atom in a cell of fixed size. No atom is taken out, so a slow reaction with the film could end lower. Its solution energy is that of the lowest site found, over the glass and one atom's share of α-rhombohedral B, in the same method. The activation energy of permeation is that of the highest saddle on the lowest chain of hops found that repeats without end, in whichever direction is easiest, from the same zero, and can be negative. That of diffusion is the difference of the two. Both are for a dilute guest that has found the lowest site, with no pores, surfaces or other guests, and none of the three includes vibrations. A chain restores the glass once in each period, so any easier way that leaves it changed, as by trading places with its atoms, is missed. Sites at which the potential shows that the glass has had a fall of its own aren't used. Where DFT still finds that the glass's moves at the site or the saddle lower it without the guest, that energy counts from the lower glass. The guest's own damage can hide such a fall, and none is taken out of the total energies of the chain and the other places. Vibrations are the guest's own, harmonic, with the host held, and at the saddle the two highest count. All three can be real there, since the unstable mode also moves the host. A zero-point term is to be added to its energy. D can be off by several orders of magnitude, and by most when cold. It's the chain's mean squared jump times the quantum harmonic rate from the lowest site over the highest saddle, with no tunnelling, no other sites filled and no other saddles. Its mean over the cells is geometric. A partial volume comes from the rise in pressure and the host's rough bulk modulus, and so does the estimated change at a relaxed volume, which isn't included in any value. Neighbours are at most 15% farther than the nearest atom, or 28% once each distance is divided by the sum of the two covalent radii. atoms_near gives the x, y and z from the guest, in Å, of the atoms within 3.4 Å. Charges are Bader's.", "means_over_the_cells": {"solution_energy_eV": {"r²SCAN": -1.3, "PBEsol": -1.36, "RPBE": -1.23}, "activation_energy_of_permeation_eV": {"r²SCAN": 0.7, "PBEsol": 0.64, "RPBE": 0.61}, "activation_energy_of_diffusion_eV": {"r²SCAN": 2.0, "PBEsol": 2.0, "RPBE": 1.84}, "zero-point_terms_eV": {"r²SCAN": {"activation_energy_of_diffusion": -0.01}}, "log10_of_D_in_m²_per_s": {"25 °C": {"r²SCAN": -40.5, "PBEsol": -40.4, "RPBE": -37.7, "spread": 2.8}, "100 °C": {"r²SCAN": -33.7, "PBEsol": -33.6, "RPBE": -31.5, "spread": 2.2}, "400 °C": {"r²SCAN": -21.6, "PBEsol": -21.6, "RPBE": -20.4, "spread": 1.2}}}, "methods_agree_on_the_sign_of": {"solution_energy": true, "activation_energy_of_permeation": true}, "methods'_spread_as_a_%_of_the_activation_energy_of_diffusion": 8, "by_cell": {"cell 1": {"search": "On the potential, 220 starts, 100 shakes of the lower sites and 358 rough paths gave sites at 124 places over 1 Å apart, and 67 saddles. No saddles were found to join 6 of the paths that were refined, which count by their highest points. In its further search for the lowest site, 500 starts had the guest in a host atom's place, and that atom in a hole beside it.", "solution_energy_eV": {"r²SCAN": -1.21, "PBEsol": -1.33, "RPBE": -1.15}, "activation_energy_of_permeation_eV": {"r²SCAN": 0.75, "PBEsol": 0.67, "RPBE": 0.67}, "activation_energy_of_diffusion_eV": {"r²SCAN": 1.96, "PBEsol": 2.01, "RPBE": 1.83}, "r²SCAN": {"lowest_site": {"neighbours_Å": "Ru 2.09, Ru 2.12, Ru 2.13, Ta 2.36, Ru 2.44, Ta 2.47, Ta 2.54, Ta 2.81", "charge_e": -0.55, "cell's_moment_μB": {"with_the_guest": 0.0, "glass_alone": 0.0}, "wavenumbers_per_cm": "369, 501, 653", "partial_volume_Å³": 4.2, "estimated_change_at_a_relaxed_volume_eV": -0.04, "host's_largest_move_Å": "Ta 0.28", "without_the_guest": "the glass relaxes back", "atoms_near": "Ru -1.06 -0.93 1.54; Ru 1.22 1.68 0.40; Ru -1.46 -0.72 -1.36; Ta 1.54 -0.36 -1.75; Ru 0.34 -2.37 -0.44; Ta 1.93 -0.89 1.25; Ta -1.88 1.60 0.61; Ta -0.59 1.64 -2.21"}, "highest_saddle": {"neighbours_Å": "Ru 2.05, Ru 2.07, Ta 2.21, Ta 2.22, Ru 2.50, Ta 2.51, Ta 2.70", "charge_e": -0.69, "cell's_moment_μB": {"with_the_guest": 0.0, "glass_alone": 0.0}, "wavenumbers_per_cm": "231, 661, 681", "partial_volume_Å³": 7.5, "estimated_change_at_a_relaxed_volume_eV": -0.08, "host's_largest_move_Å": "Ta 0.88", "without_the_guest": "the glass relaxes back", "atoms_near": "Ru 1.37 -0.68 1.36; Ru -0.48 1.84 -0.82; Ta -1.66 -0.20 1.45; Ta 1.36 -0.71 -1.61; Ru -0.77 -2.33 0.45; Ta -1.64 -0.91 -1.66; Ta 1.03 1.91 1.60; Ru 2.63 1.24 -0.32"}, "total_energies_over_the_lowest_site's_on_the_searches'_settings_eV": {"an_even_sample_of_the_places": [["5 Ru, 2 Ta", 0.64], ["3 Ru, 4 Ta", 0.99], ["4 Ru, 3 Ta", 1.14], ["3 Ru, 3 Ta", 1.28], ["5 Ru, 2 Ta", 1.51], ["3 Ru, 4 Ta", 1.44], ["3 Ru, 4 Ta", 1.59], ["3 Ru, 4 Ta", 2.11], ["3 Ru, 4 Ta", 2.16], ["3 Ru, 4 Ta", 2.29]], "one_period_of_the_chain": [{"from": "2 Ru, 5 Ta", "site_eV": 1.42, "jump_Å": 3.1, "through": "2 Ru, 4 Ta", "converged_saddle_eV": 1.9}, {"from": "3 Ru, 4 Ta", "site_eV": 1.35, "jump_Å": 1.0, "through": "3 Ru, 3 Ta", "top_eV": 1.44}, {"from": "3 Ru, 3 Ta", "site_eV": 1.47, "jump_Å": 2.5, "through": "4 Ru, 2 Ta", "top_eV": 2.09}, {"from": "5 Ru, 3 Ta", "site_eV": 1.32, "jump_Å": 1.3, "through": "4 Ru, 3 Ta", "top_eV": 1.54}, {"from": "4 Ru, 3 Ta", "site_eV": 1.29, "jump_Å": 0.7, "through": "3 Ru, 3 Ta", "top_eV": 1.27}, {"from": "3 Ru, 3 Ta", "site_eV": 1.09, "jump_Å": 0.9, "through": "3 Ru, 4 Ta", "top_eV": 2.02}, {"from": "2 Ru, 4 Ta", "site_eV": 1.99, "jump_Å": 1.5, "through": "1 Ru, 5 Ta", "top_eV": 2.04}, {"from": "2 Ru, 5 Ta", "site_eV": 1.55, "jump_Å": 1.5, "through": "2 Ru, 3 Ta", "top_eV": 1.67}, {"from": "3 Ru, 4 Ta", "site_eV": 1.03, "jump_Å": 2.3, "through": "1 Ru, 5 Ta", "rough_path's_top_eV": 2.14}, {"from": "3 Ru, 4 Ta", "site_eV": 1.48, "jump_Å": 0.4, "through": "3 Ru, 4 Ta", "top_eV": 1.53}, {"from": "3 Ru, 5 Ta", "site_eV": 1.41, "jump_Å": 1.3, "through": "2 Ru, 4 Ta", "top_eV": 1.88}, {"from": "3 Ru, 4 Ta", "site_eV": 1.57, "jump_Å": 0.1, "through": "3 Ru, 4 Ta", "top_eV": 1.49}, {"from": "3 Ru, 4 Ta", "site_eV": 1.39, "jump_Å": 0.6, "through": "3 Ru, 4 Ta", "top_eV": 1.38}, {"from": "4 Ru, 5 Ta", "site_eV": 1.44, "jump_Å": 0.2, "through": "4 Ru, 5 Ta", "top_eV": 1.56}, {"from": "4 Ru, 5 Ta", "site_eV": 1.45, "jump_Å": 1.5, "through": "3 Ru, 3 Ta", "top_eV": 1.89}, {"from": "3 Ru, 4 Ta", "site_eV": 1.89, "jump_Å": 0.5, "saddle": "none on the potential"}, {"from": "4 Ru, 4 Ta", "site_eV": 0.92, "jump_Å": 2.6, "through": "4 Ru, 2 Ta", "top_eV": 1.81}, {"from": "4 Ru, 4 Ta", "site_eV": 0.28, "jump_Å": 2.8, "through": "3 Ru, 3 Ta", "top_eV": 1.59}, {"from": "4 Ru, 3 Ta", "site_eV": 0.27, "jump_Å": 1.6, "through": "3 Ru, 3 Ta", "top_eV": 0.87}, {"from": "4 Ru, 3 Ta", "site_eV": 0.83, "jump_Å": 2.2, "through": "3 Ru, 3 Ta", "top_eV": 2.01}, {"from": "3 Ru, 3 Ta", "site_eV": 1.43, "jump_Å": 2.1, "through": "3 Ru, 3 Ta", "top_eV": 1.43}, {"from": "5 Ru, 3 Ta", "site_eV": 0.13, "jump_Å": 2.7, "through": "3 Ru, 3 Ta", "rough_path's_top_eV": 1.84}, {"from": "3 Ru, 3 Ta", "site_eV": 1.51, "jump_Å": 1.1, "through": "3 Ru, 3 Ta", "top_eV": 1.69}, {"from": "3 Ru, 4 Ta", "site_eV": 0.99, "jump_Å": 1.7, "through": "2 Ru, 5 Ta", "top_eV": 1.48}, {"from": "2 Ru, 4 Ta", "site_eV": 0.58, "jump_Å": 2.6, "through": "1 Ru, 4 Ta", "converged_saddle_eV": 1.71}, {"from": "2 Ru, 5 Ta", "site_eV": 1.25, "jump_Å": 0.2, "through": "2 Ru, 5 Ta", "top_eV": 1.44}]}}}, "cell 2": {"search": "On the potential, 220 starts, 100 shakes of the lower sites and 307 rough paths gave sites at 122 places over 1 Å apart, and 57 saddles. No saddles were found to join 5 of the paths that were refined, which count by their highest points. In its further search for the lowest site, 500 starts had the guest in a host atom's place, and that atom in a hole beside it.", "solution_energy_eV": {"r²SCAN": -1.38, "PBEsol": -1.38, "RPBE": -1.3}, "activation_energy_of_permeation_eV": {"r²SCAN": 0.96, "PBEsol": 0.87, "RPBE": 0.84}, "activation_energy_of_diffusion_eV": {"r²SCAN": 2.35, "PBEsol": 2.25, "RPBE": 2.14}, "r²SCAN": {"lowest_site": {"neighbours_Å": "Ru 2.11, Ru 2.14, Ru 2.19, Ru 2.31, Ta 2.37, Ta 2.46, Ta 2.55, Ta 2.80", "charge_e": -0.59, "cell's_moment_μB": {"with_the_guest": 0.0, "glass_alone": 0.0}, "wavenumbers_per_cm": "441, 472, 627", "partial_volume_Å³": 5.4, "estimated_change_at_a_relaxed_volume_eV": -0.05, "host's_largest_move_Å": "Ru 0.47", "without_the_guest": "the glass relaxes back", "atoms_near": "Ru 1.48 -1.45 -0.41; Ru -0.80 0.54 1.90; Ru -0.83 -0.68 -1.92; Ru 1.83 1.04 0.95; Ta -0.87 2.11 -0.64; Ta -1.27 -2.06 0.47; Ta 1.77 0.88 -1.62; Ta 1.12 -1.16 2.29; Ru -2.81 0.08 0.10"}, "highest_saddle": {"neighbours_Å": "Ru 1.97, Ru 2.00, Ru 2.00, Ta 2.25, Ru 2.51", "charge_e": -0.19, "cell's_moment_μB": {"with_the_guest": 0.0, "glass_alone": 0.0}, "wavenumbers_per_cm": "265i, 694, 786", "partial_volume_Å³": 9.1, "estimated_change_at_a_relaxed_volume_eV": -0.11, "host's_largest_move_Å": "Ru 0.55", "without_the_guest": "the glass relaxes back", "atoms_near": "Ru -0.42 1.72 -0.86; Ru 1.96 0.02 -0.39; Ru -0.03 -1.83 0.81; Ta -1.83 0.35 1.26; Ru 0.62 0.31 2.41; Ta -1.72 -1.78 -1.28; Ta 1.05 -2.56 -1.43; Ru -1.44 0.32 -2.83; Ta 1.56 2.61 1.10; Ta 1.23 0.93 -2.88"}, "total_energies_over_the_lowest_site's_on_the_searches'_settings_eV": {"an_even_sample_of_the_places": [["4 Ru, 3 Ta", 0.63], ["3 Ru, 4 Ta", 1.39], ["4 Ru, 3 Ta", 1.23], ["2 Ru, 4 Ta", 1.45], ["5 Ru, 2 Ta", 1.68], ["1 Ru, 5 Ta", 1.73], ["4 Ru, 3 Ta", 1.86], ["4 Ru, 3 Ta", 1.81], ["3 Ru, 4 Ta", 2.1], ["4 Ru, 3 Ta", 2.47]], "one_period_of_the_chain": [{"from": "5 Ru, 3 Ta", "site_eV": 0.25, "jump_Å": 2.7, "through": "4 Ru, 1 Ta", "converged_saddle_eV": 2.24}, {"from": "4 Ru, 2 Ta", "site_eV": 1.14, "jump_Å": 0.5, "through": "4 Ru, 2 Ta", "top_eV": 1.18}, {"from": "5 Ru, 2 Ta", "site_eV": 1.24, "jump_Å": 0.8, "through": "5 Ru, 2 Ta", "top_eV": 1.65}, {"from": "5 Ru, 3 Ta", "site_eV": 1.61, "jump_Å": 1.4, "through": "4 Ru, 2 Ta", "top_eV": 2.18}, {"from": "4 Ru, 3 Ta", "site_eV": 2.09, "jump_Å": 1.2, "through": "3 Ru, 3 Ta", "top_eV": 2.06}, {"from": "4 Ru, 4 Ta", "site_eV": 1.41, "jump_Å": 2.8, "through": "3 Ru, 2 Ta", "top_eV": 2.42}, {"from": "5 Ru, 3 Ta", "site_eV": 0.48, "jump_Å": 2.0, "through": "3 Ru, 3 Ta", "top_eV": 1.34}, {"from": "3 Ru, 3 Ta", "site_eV": 1.03, "jump_Å": 3.5, "through": "3 Ru, 3 Ta", "rough_path's_top_eV": 1.86}, {"from": "3 Ru, 4 Ta", "site_eV": 0.72, "jump_Å": 0.4, "through": "3 Ru, 3 Ta", "top_eV": 0.77}, {"from": "3 Ru, 3 Ta", "site_eV": 0.86, "jump_Å": 2.0, "through": "2 Ru, 3 Ta", "top_eV": 1.19}]}}}, "cell 3": {"search": "On the potential, 220 starts, 100 shakes of the lower sites and 277 rough paths gave sites at 120 places over 1 Å apart, and 64 saddles. No saddles were found to join 2 of the paths that were refined, which count by their highest points. In its further search for the lowest site, 500 starts had the guest in a host atom's place, and that atom in a hole beside it.", "solution_energy_eV": {"r²SCAN": -1.32, "PBEsol": -1.36, "RPBE": -1.24}, "activation_energy_of_permeation_eV": {"r²SCAN": 0.39, "PBEsol": 0.38, "RPBE": 0.32}, "activation_energy_of_diffusion_eV": {"r²SCAN": 1.71, "PBEsol": 1.74, "RPBE": 1.56}, "r²SCAN": {"lowest_site": {"neighbours_Å": "Ru 2.08, Ru 2.14, Ru 2.18, Ta 2.31, Ru 2.50, Ta 2.59, Ta 2.61, Ta 2.67", "charge_e": -0.59, "cell's_moment_μB": {"with_the_guest": 0.0, "glass_alone": 0.0}, "wavenumbers_per_cm": "302, 531, 660", "partial_volume_Å³": 4.9, "estimated_change_at_a_relaxed_volume_eV": -0.05, "host's_largest_move_Å": "Ru 0.22", "without_the_guest": "the glass relaxes back", "atoms_near": "Ru 1.26 -1.58 0.49; Ru 1.36 0.23 -1.64; Ru -1.81 0.32 1.17; Ta -0.63 2.18 -0.48; Ru -1.75 -0.03 -1.79; Ta 2.03 1.45 0.71; Ta -0.85 -2.23 -1.06; Ta 0.06 -0.55 2.61; Ru -1.11 -2.86 1.43"}, "highest_saddle": {"neighbours_Å": "Ru 2.02, Ru 2.09, Ta 2.24, Ta 2.26, Ta 2.28, Ta 2.74, Ta 2.84", "charge_e": -0.81, "cell's_moment_μB": {"with_the_guest": 0.0, "glass_alone": 0.0}, "wavenumbers_per_cm": "281, 616, 719", "partial_volume_Å³": 8.8, "estimated_change_at_a_relaxed_volume_eV": -0.1, "host's_largest_move_Å": "Ru 0.47", "without_the_guest": "the glass relaxes back", "atoms_near": "Ru 1.80 -0.47 0.78; Ru -1.91 -0.84 -0.16; Ta -0.74 0.64 2.01; Ta -0.94 1.68 -1.18; Ta 1.02 -0.56 -1.96; Ta -0.23 -2.48 1.14; Ta 1.80 2.18 0.32; Ru -1.68 -0.06 -2.91"}, "total_energies_over_the_lowest_site's_on_the_searches'_settings_eV": {"an_even_sample_of_the_places": [["4 Ru, 3 Ta", 0.58], ["4 Ru, 3 Ta", 0.99], ["4 Ru, 4 Ta", 1.05], ["2 Ru, 4 Ta", 1.39], ["4 Ru, 3 Ta", 1.64], ["4 Ru, 2 Ta", 1.78], ["3 Ru, 4 Ta", 1.95], ["3 Ru, 3 Ta", 1.66], ["2 Ru, 4 Ta", 2.17], ["3 Ru, 4 Ta", 2.53]], "one_period_of_the_chain": [{"from": "3 Ru, 5 Ta", "site_eV": 0.48, "jump_Å": 2.0, "through": "2 Ru, 4 Ta", "converged_saddle_eV": 1.68}, {"from": "2 Ru, 4 Ta", "site_eV": 1.64, "jump_Å": 1.0, "saddle": "none on the potential"}, {"from": "3 Ru, 3 Ta", "site_eV": 1.14, "jump_Å": 2.1, "through": "1 Ru, 4 Ta", "top_eV": 1.77}, {"from": "2 Ru, 4 Ta", "site_eV": 0.73, "jump_Å": 1.6, "through": "1 Ru, 3 Ta", "converged_saddle_eV": 1.6}, {"from": "2 Ru, 4 Ta", "site_eV": 1.39, "jump_Å": 3.0, "through": "2 Ru, 4 Ta", "top_eV": 1.64}, {"from": "4 Ru, 4 Ta", "site_eV": 0.09, "jump_Å": 2.7, "through": "2 Ru, 4 Ta", "rough_path's_top_eV": 0.69}, {"from": "2 Ru, 5 Ta", "site_eV": 0.78, "jump_Å": 0.3, "through": "3 Ru, 5 Ta", "top_eV": 1.47}, {"from": "3 Ru, 5 Ta", "site_eV": 1.48, "jump_Å": 1.9, "through": "4 Ru, 2 Ta", "converged_saddle_eV": 1.63}, {"from": "4 Ru, 4 Ta", "site_eV": 1.62, "jump_Å": 0.1, "saddle": "none on the potential"}, {"from": "4 Ru, 4 Ta", "site_eV": 1.65, "jump_Å": 3.0, "through": "4 Ru, 2 Ta", "top_eV": 1.95}, {"from": "5 Ru, 2 Ta", "site_eV": 1.26, "jump_Å": 2.6, "through": "3 Ru, 2 Ta", "converged_saddle_eV": 1.46}, {"from": "3 Ru, 5 Ta", "site_eV": 1.22, "jump_Å": 2.3, "through": "3 Ru, 4 Ta", "top_eV": 2.04}, {"from": "4 Ru, 4 Ta", "site_eV": 1.43, "jump_Å": 0.4, "saddle": "none on the potential"}, {"from": "3 Ru, 3 Ta", "site_eV": 2.0, "jump_Å": 0.1, "through": "3 Ru, 3 Ta", "top_eV": 1.97}, {"from": "3 Ru, 3 Ta", "site_eV": 1.03, "jump_Å": 0.9, "saddle": "none on the potential"}]}}}}, "doubts": ["Some of these results are doubtful; see the notes after them."], "notes_on_the_results": {"doubts": ["In cell 1, DFT didn't join one of the chain's converged saddles to both sites of its hop, so that hop may have a higher one."]}, "run_times": ["r²SCAN relaxation of the glass alone, in VASP, 3 runs (100 atoms): 565 to 875 s each on 16 vCPUs (AMD EPYC, Intel Xeon).", "a map of the guest's sites and hops on the learned potential PET-MAD-S 1.6, 3 runs (101 atoms): 2,823 to 4,831 s each on 32 vCPUs (AMD EPYC, Intel Xeon).", "r²SCAN single points, relaxations and vibrations at the guest's sites, in VASP, 6 runs (101 atoms): 508 to 3,471 s each on 32 vCPUs (AMD EPYC, Intel Xeon).", "final r²SCAN single point without spin, in VASP, 9 runs (100 to 101 atoms): 1,393 to 4,637 s each on 32 vCPUs (AMD EPYC, Intel Xeon).", "final r²SCAN single point with spin, in VASP, 3 runs (100 atoms): 2,612 to 4,327 s each on 32 vCPUs (AMD EPYC, Intel Xeon).", "r²SCAN single points with and without spin, in VASP, 6 runs (101 atoms): 600 to 927 s each on 16 vCPUs (AMD EPYC, Intel Xeon).", "final PBEsol single point without spin, in VASP, 9 runs (100 to 101 atoms): 370 to 705 s each on 32 vCPUs (AMD EPYC, Intel Xeon).", "final RPBE single point without spin, in VASP, 9 runs (100 to 101 atoms): 581 to 981 s each on 32 vCPUs (AMD EPYC, Intel Xeon).", "r²SCAN relaxation of the glass with its guest taken out, in VASP, 6 runs (100 atoms): 733 to 2,790 s each on 16 vCPUs (AMD EPYC, Intel Xeon).", "r²SCAN single points, saddles and vibrations along the guest's chains of hops, in VASP, 3 runs (101 atoms): 6,314 to 30,753 s each on 32 vCPUs (AMD EPYC, Intel Xeon).", "the guest in the host's atoms' places, on the learned potential PET-MAD-S 1.6, 3 runs (101 atoms): 831 to 887 s each on 32 vCPUs (AMD EPYC, Intel Xeon).", "r²SCAN single points of the guest's gas or crystal, in VASP (12 atoms): 258 s on 16 vCPUs (AMD EPYC).", "PBEsol single points of the guest's gas or crystal, in VASP (12 atoms): 180 s on 16 vCPUs (AMD EPYC).", "RPBE single points of the guest's gas or crystal, in VASP (12 atoms): 163 s on 16 vCPUs (AMD EPYC)."]}